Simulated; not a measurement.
{"formula": "AgAuZn", "space_group": "P6_3/mmc", "property": "plasma frequency and Fermi velocity", "method": {"name": "r²SCAN", "program": "The DFT code and BoltzTraP2 26.3.1", "known_error": "In our tests on 28 metals, its plasma frequencies missed the measured ones by 13% in the median and were mostly too high, most of all in the magnets Fe and FeSn, at 1.7 and 2.6 times the measured."}, "notes": ["BoltzTraP2 interpolated the bands from 189 irreducible k-points. The sums over the Fermi surface are at 300 K, without spin–orbit coupling. The plasma frequency is Drude's, unscreened. All electrons are taken to have one mean free path λ, which isn't calculated. Correlations that make electrons heavier are left out."], "caution": "The crystal's structure or ground state is in some doubt; see the notes after the results.", "values": {"plasma_frequency_eV": 8.59, "rms_fermi_velocity_1e5_m_per_s": 13.2, "resistivity_times_mean_free_path_1e-16_ohm_m2": 9.04, "lowest_plasma_frequency_eV": 8.06, "highest_plasma_frequency_eV": 8.84, "resistivity_times_mean_free_path_along_best_axis_1e-16_ohm_m2": 8.66, "resistivity_times_mean_free_path_along_worst_axis_1e-16_ohm_m2": 9.89}, "structure": {"cell": {"a": 4.49, "c": 5.62}, "sites": [["Ag", "2a", 0, 0, 0], ["Au", "2c", "1/3", "2/3", 0.25], ["Zn", "2d", "1/3", "2/3", 0.75]], "relaxed_in": "r²SCAN", "starting_structure": "a guess, made by putting other elements into another crystal's structure, and relaxing or resizing it with learned potentials"}, "ground_state": {"method": "r²SCAN", "program": "dft", "energy_above_hull_meV_per_atom": 0, "magnetic_order": "none"}, "notes_on_the_results": {"notes": ["The plasma frequency is 8.84 eV in the ab plane and 8.06 along c, with a root mean square of 8.59. On their own k-mesh, these sums have 0.26 states per eV and atom at the Fermi level.", "The resistivity times λ is 8.66 × 10⁻¹⁶ Ω m² in the ab plane and 9.89 along c, with a harmonic mean of 9.04.", "The remaining notes are on the crystal's structure and ground state.", "Learned potentials relaxed some other structures of this formula and put them higher, and DFT didn't calculate them, so one may still be lower."]}, "run_times": {"this_property": ["r²SCAN single point with band energies, 3 runs (6 atoms, 567 k-points): from 11 s (bands at 80 k-points) to 22 s (bands at 320 k-points) on 4 vCPUs (AMD EPYC), summing to 49 s.", "BoltzTraP2, band interpolation and Boltzmann transport, 2 runs (6 atoms, 4 bands): 9 s (80 irreducible k-points) and 10 s (189 irreducible k-points) on 4 vCPUs (Intel Xeon).", "Together these used 4.5 vCPU-minutes."]}}